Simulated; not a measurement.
{"material": "Fm-3m NiO(100) on F-43m GaSb(100)", "family": "junctions of semiconductors and insulators", "design": {"substrate": "GaSb", "film": "NiO", "fit": 1}, "method": "One abrupt interface between two stoichiometric slabs in vacuum, at 0 K, with the film strained to the substrate. Indices are on the axes of each space group's standard setting. Each crystal was relaxed beforehand in r²SCAN+rVV10 in VASP. The learned potential PET-MAD ranked its faces and endings, and with D3 chose the arrangement, and but for magnetic metals and some other magnets set the film's thinning and inner displacements and each slab's far face, which DFT holds as they are. r²SCAN+rVV10 in our DFT code (PAW, 480 eV, dipole correction) relaxed up to 6 Å on each side of the interface, and the same atoms of each slab alone, for up to three pairs of endings. The values are those of the pair with the highest work of separation less the cost of its two cuts, which is the potential's less what the bare slabs gain in DFT. Band edges are those of the unstrained bulk crystals in HSE06, plus any spin–orbit shift from r²SCAN in VASP, lined up by the atoms' potentials in each slab's middle, and followed to the interface along any field there.", "check_against_measurements": {"summary": "The valence offsets were compared with published measurements on 103 pairs, whatever face was measured, and the conduction offsets on 40, many of them derived from measured gaps. They were 0.91 and 0.93 eV off (root mean square). Half of the valence offsets were within 0.38 eV, but 19 missed by over 1 eV, and the worst by 3.9 eV. Sorted afterwards, those with a face that is said to be made neutral by a partly filled plane, or with a warning of a field, did no better than predicting no change, and those with a gap of over 6 eV were about 1.2 eV off. The work and the dipole are unchecked. About a fifth of the library was added after this comparison: most of its magnets, ordered alloys and semimetals, every crystal of over 24 atoms, and those with Pr, Nd or a noble gas.", "properties": {"valence offset": {"bar": "missed, with a mean error in a change of 0.92 eV, against a bar of 0.35 and 1.76 for predicting no change", "least_change_taken_as_resolved": "0.95 eV"}, "conduction offset": {"bar": "missed, with a mean error in a change of 0.70 eV, against a bar of 0.35 and 1.42 for predicting no change", "least_change_taken_as_resolved": "0.95 eV"}}}, "known_limit": "Our DFT code often warns that a k-mesh, which is shifted off Γ, lacks the crystal's symmetry. For 107 bulk crystals with that warning, the HSE06 gaps were within 0.1 eV of VASP's. Its effect on the slabs is untested.", "warnings": ["HSE06 can miss a magnet's gap by over 1 eV. It makes those of iron(III)'s and chromium(III)'s oxides too wide, and those of manganese(II)'s compounds too narrow.", "Nothing tests how far the two crystals would react in time, or whether this interface could be grown. Other faces, endings or oxygen contents can give very different values."], "caution": "Some of these results are doubtful; see the notes after them.", "substrate": {"formula": "GaSb", "space_group": "F-43m", "lattice_lengths_A": [6.11, 6.11, 6.11], "face": "(100)", "cells_in_the_ending": 2, "outer_planes_before_relaxing": "Ga, Sb₂ at 1.5 Å", "on_the_relaxed_bare_face": "each element's outermost atom lies at a depth of 0.0 Å for Ga and 0.1 Å for Sb", "hse06_gap_eV": 0.61, "r2scan_rvv10_gap_without_spin_orbit_coupling_eV": 0.49, "spin_orbit_coupling_included": true, "bare_ionisation_energy_eV": 4.34, "bare_electron_affinity_eV": 3.72}, "film": {"formula": "NiO", "space_group": "Fm-3m", "lattice_lengths_A": [4.149, 4.149, 4.149], "face": "(100)", "cells_in_the_ending": 1, "outer_planes_before_relaxing": "Ni₂O₂, Ni₂O₂ at 2.1 Å", "on_the_relaxed_bare_face": "each element's outermost atom lies at a depth of 0.0 Å for O and 0.0 Å for Ni", "space_group_note": "The group is that without the spins. The cell was relaxed in a magnetic order of lower symmetry.", "note": "The lattice lengths are the unstrained crystal's, and the bare levels the strained film's.", "hse06_gap_eV": 4.63, "r2scan_rvv10_gap_without_spin_orbit_coupling_eV": 2.4, "spin_orbit_coupling_included": false, "bare_ionisation_energy_eV": 6.13, "bare_electron_affinity_eV": 1.5}, "fit": "2 cells of NiO(100) on 2 of GaSb(100), with [011] along [001], in 37.3 Å² and 104 atoms; the film is strained by +4.2% and +4.0% in the plane and −1.9% along its normal", "values": {"valence_offset_eV": -2.45, "conduction_offset_eV": 1.57, "work_of_separation_J_per_m2": 1.08, "shortest_distance_across_A": 1.94, "interface_dipole_eV": -0.66, "alignment": "straddling (type I), with the lower conduction edge in GaSb and the higher valence edge in GaSb"}, "standard_errors": {}, "definitions": {"valence_offset_eV": "The film's valence edge less the substrate's.", "conduction_offset_eV": "The film's conduction edge less the substrate's.", "work_of_separation_J_per_m2": "The energy to part the interface into two relaxed slabs, with the film still strained.", "shortest_distance_across_A": "The shortest distance between an atom of the substrate and one of the film.", "interface_dipole_eV": "How far joining raises the film's levels against the substrate's, from where a common vacuum level puts them."}, "search": ["the learned potential PET-MAD, with D3's dispersion, relaxed 32 placings of 2 pairs of endings, and has a work of separation of 0.70 J/m² for this one", "GaSb(100) is made neutral by a partly filled outer plane, and ends, before relaxing and in 2 cells of its face, in Ga, Sb₂ at 1.5 Å", "NiO ends, before relaxing and in one cell of its face, in Ni₂O₂, Ni₂O₂ at 2.1 Å", "the potential has no spin, and was given Mg in place of Ni"], "other_endings": ["in the same DFT with GaSb ending in Sb, Ga₂ at 1.5 Å, which ranks 0.95 J/m² behind: valence offset −1.12 eV, conduction offset +2.89 eV, dipole +0.06 eV and work of separation 0.37 J/m², with a bare ionisation energy of 4.94 eV for GaSb and Ni–Sb nearest across (its joined cell's furthest atom, of Sb, moved 0.83 Å; less sure, for next to no gap in the joined cell and states deep in a bare slab's gap)"], "bonding": "shortest distance across 1.94 Å (O–Ga, the film's atom first); contacts within 1.17 times their covalent radii and 0.7 Å of both atoms' shortest: O–Ga 2.7 per nm² at 1.94 Å, Ni–Sb 5.4 per nm² at 2.81 Å", "magnetism": ["bulk NiO is antiferromagnetic, with 1.6 µB on Ni, which came lowest from 3 collinear starts in VASP's r²SCAN before it was relaxed, by 170 meV for each magnetic atom; longer and non-collinear orders weren't tried, and the real crystal's may differ", "in our DFT code's spheres, which differ from VASP's, its magnetic atoms nearest the interface have 1.5 µB on Ni, against 1.6 µB on Ni at the bare face; inside the slab they have 1.6 µB on Ni", "NiO's cells are counted as magnetic ones, and its slab's moments needn't cancel", "with spins started as in the bulk, the joined cell has 0.0 µB, and its parts 0.0"], "moments_of_the_structures_atoms_bohr_magnetons": [-0.0, -0.0, -0.0, -0.0, 0.0, -0.0, 0.0, 0.0, -0.0, -0.0, 0.0, -0.0, 0.0, -0.0, 0.0, 0.0, -0.0, -0.0, 0.0, -0.0, 0.0, -0.0, 0.0, 0.0, -0.0, -0.0, 0.0, -0.0, 0.0, -0.02, 0.02, -0.0, 1.58, 0.05, -1.58, -0.05, 1.59, -0.04, -1.59, 0.04, 1.58, 0.0, -1.58, -0.0, 1.58, -0.0, -1.58, 0.0, 1.58, -0.0, -1.58, 0.0, 1.57, -0.0, -1.57, -0.0, 1.57, -0.01, -1.56, 0.01, 1.55, 0.05, -1.56, -0.0, 1.53, -0.05, -1.53, 0.05, 1.58, 0.05, -1.58, -0.05, 1.59, -0.04, -1.59, 0.04, 1.58, 0.0, -1.58, -0.0, 1.58, -0.0, -1.58, 0.0, 1.58, -0.0, -1.58, 0.0, 1.57, 0.0, -1.57, 0.0, 1.56, -0.01, -1.57, -0.01, 1.56, 0.01, -1.58, -0.04, 1.53, -0.03, -1.53, 0.05], "structure": {"cell_A": [[4.32, 4.32, 0.0], [-4.32, 4.32, 0.0], [0.0, 0.0, 56.0]], "symbols": "Ga Sb Sb Ga Ga Sb Sb Ga Ga Sb Sb Ga Ga Sb Sb Ga Ga Sb Sb Ga Ga Sb Sb Ga Ga Sb Sb Ga Ga Sb Sb Ga Ni O Ni O Ni O Ni O Ni O Ni O Ni O Ni O Ni O Ni O Ni O Ni O Ni O Ni O Ni O Ni O Ni O Ni O Ni O Ni O Ni O Ni O Ni O Ni O Ni O Ni O Ni O Ni O Ni O Ni O Ni O Ni O Ni O Ni O Ni O Ni O", "substrate_atoms": 32, "positions_from_the_learned_potential_A": [[-4.31, 4.32, 7.43], [1.84, 4.32, 7.55], [-1.82, 4.32, 7.54], [2.16, 2.16, 9.15], [2.16, 6.48, 9.15], [0.0, 2.15, 10.72], [-0.0, 6.49, 10.72], [-0.0, 0.0, 12.24], [-0.0, 4.32, 12.24], [2.16, 4.32, 13.77], [-2.16, 4.32, 13.77], [2.16, 2.16, 15.3], [2.16, 6.48, 15.3], [-0.0, 2.16, 16.82], [-0.0, 6.48, 16.82], [0.0, 0.0, 18.35], [0.0, 4.32, 18.35], [2.16, 4.32, 19.88], [-2.16, 4.32, 19.88], [2.16, 2.16, 21.41], [-2.16, 2.16, 21.41], [0.0, 2.16, 22.93], [-0.0, 6.48, 22.93], [0.0, 0.0, 24.46], [0.0, 4.32, 24.46], [2.14, 4.32, 25.98], [-2.14, 4.32, 25.98], [-2.16, 6.48, 27.51], [2.16, 6.47, 27.52], [-0.0, 1.83, 29.07], [-0.0, 6.79, 29.07], [-0.0, 4.31, 29.85], [-2.18, 4.32, 48.55], [2.14, 6.48, 48.57], [-0.02, 2.16, 48.55], [4.3, 4.32, 48.57], [2.14, 6.48, 46.5], [-0.02, 2.16, 46.48], [4.3, 4.32, 46.5], [-2.18, 4.32, 46.48], [-0.02, 2.16, 44.43], [4.3, 4.32, 44.42], [-2.18, 4.32, 44.43], [2.14, 6.48, 44.42], [4.3, 4.32, 42.37], [-2.18, 4.32, 42.37], [2.14, 6.48, 42.37], [-0.02, 2.16, 42.37], [-2.18, 4.32, 40.33], [2.14, 6.48, 40.33], [-0.02, 2.16, 40.33], [4.31, 4.32, 40.33], [2.15, 6.48, 38.3], [-0.01, 2.15, 38.3], [4.31, 4.31, 38.3], [-2.17, 4.31, 38.3], [-0.01, 2.16, 36.23], [4.31, 4.31, 36.24], [-2.16, 4.31, 36.24], [2.15, 6.47, 36.25], [4.31, 4.31, 34.2], [-2.15, 4.31, 34.19], [2.15, 6.47, 34.17], [-0.01, 2.18, 34.18], [-2.26, 4.31, 32.13], [2.15, 6.47, 32.14], [-0.01, 2.08, 32.06], [4.31, 4.31, 32.2], [-0.02, 6.48, 48.55], [-0.02, 4.32, 48.57], [2.14, 4.32, 48.55], [2.14, 2.16, 48.57], [-0.02, 4.32, 46.5], [2.14, 4.32, 46.48], [2.14, 2.16, 46.5], [-0.02, 6.48, 46.48], [2.14, 4.32, 44.43], [2.14, 2.16, 44.42], [-0.02, 6.48, 44.43], [-0.02, 4.32, 44.42], [2.14, 2.16, 42.37], [-0.02, 6.48, 42.37], [-0.02, 4.32, 42.37], [2.14, 4.32, 42.37], [-0.02, 6.48, 40.33], [-0.02, 4.32, 40.33], [2.14, 4.32, 40.33], [2.14, 2.16, 40.33], [-0.01, 4.31, 38.3], [2.15, 4.31, 38.3], [2.15, 2.15, 38.3], [-0.01, 6.48, 38.3], [2.14, 4.31, 36.24], [2.15, 2.15, 36.25], [-0.01, 6.47, 36.23], [-0.01, 4.31, 36.25], [2.15, 2.15, 34.17], [-0.01, 6.45, 34.18], [-0.01, 4.31, 34.19], [2.12, 4.31, 34.18], [-0.01, 6.55, 32.06], [-0.01, 4.31, 31.88], [2.23, 4.31, 32.13], [2.15, 2.15, 32.14]], "relaxed_positions_A": [[-4.31, 4.32, 7.43], [1.84, 4.32, 7.55], [-1.82, 4.32, 7.54], [2.16, 2.16, 9.15], [2.16, 6.48, 9.15], [0.0, 2.15, 10.72], [-0.0, 6.49, 10.72], [0.0, 0.0, 12.24], [0.0, 4.32, 12.24], [2.16, 4.32, 13.77], [-2.16, 4.32, 13.77], [2.16, 2.16, 15.3], [2.16, 6.48, 15.3], [0.0, 2.16, 16.82], [0.0, 6.48, 16.82], [0.0, 0.0, 18.35], [0.0, 4.32, 18.35], [2.16, 4.32, 19.88], [-2.16, 4.32, 19.88], [2.16, 2.16, 21.41], [-2.16, 2.16, 21.41], [0.0, 2.16, 22.93], [0.0, 6.48, 22.93], [0.0, 0.0, 24.46], [0.0, 4.32, 24.46], [2.14, 4.32, 26.03], [-2.14, 4.32, 26.03], [-2.16, 6.48, 27.6], [2.16, 6.48, 27.6], [0.0, 1.86, 29.2], [-0.0, 6.77, 29.2], [-0.0, 4.31, 29.99], [-2.19, 4.33, 48.41], [2.13, 6.49, 48.44], [-0.03, 2.17, 48.41], [4.29, 4.33, 48.44], [2.13, 6.49, 46.36], [-0.03, 2.17, 46.34], [4.29, 4.33, 46.36], [-2.19, 4.33, 46.34], [-0.03, 2.17, 44.3], [4.29, 4.33, 44.28], [-2.19, 4.33, 44.3], [2.13, 6.49, 44.28], [4.29, 4.33, 42.23], [-2.19, 4.33, 42.23], [2.13, 6.49, 42.23], [-0.03, 2.17, 42.23], [-2.18, 4.33, 40.2], [2.14, 6.49, 40.2], [-0.02, 2.17, 40.2], [4.3, 4.33, 40.2], [2.14, 6.48, 38.16], [-0.02, 2.16, 38.16], [4.3, 4.32, 38.16], [-2.18, 4.32, 38.16], [-0.02, 2.17, 36.13], [4.3, 4.32, 36.15], [-2.17, 4.32, 36.14], [2.14, 6.48, 36.14], [4.31, 4.31, 34.15], [-2.14, 4.32, 34.11], [2.15, 6.47, 34.1], [-0.01, 2.18, 34.09], [-2.25, 4.31, 32.11], [2.15, 6.47, 32.11], [-0.01, 2.06, 32.0], [4.31, 4.31, 32.2], [-0.03, 6.49, 48.41], [-0.03, 4.33, 48.44], [2.13, 4.33, 48.41], [2.13, 2.17, 48.44], [-0.03, 4.33, 46.36], [2.13, 4.33, 46.34], [2.13, 2.17, 46.36], [-0.03, 6.49, 46.34], [2.13, 4.33, 44.3], [2.13, 2.17, 44.28], [-0.03, 6.49, 44.3], [-0.03, 4.33, 44.28], [2.13, 2.17, 42.23], [-0.03, 6.49, 42.23], [-0.03, 4.33, 42.23], [2.13, 4.33, 42.23], [-0.02, 6.49, 40.2], [-0.02, 4.33, 40.2], [2.14, 4.33, 40.2], [2.14, 2.17, 40.2], [-0.02, 4.32, 38.16], [2.14, 4.32, 38.16], [2.14, 2.16, 38.16], [-0.02, 6.48, 38.16], [2.14, 4.32, 36.14], [2.14, 2.16, 36.14], [-0.02, 6.47, 36.13], [-0.02, 4.32, 36.13], [2.15, 2.15, 34.1], [-0.01, 6.45, 34.09], [-0.01, 4.31, 34.07], [2.11, 4.32, 34.11], [-0.01, 6.56, 32.0], [-0.02, 4.31, 31.93], [2.25, 4.3, 32.11], [2.15, 2.15, 32.12]], "largest_force_eV_per_A": 0.075}, "notes_on_the_results": {"warnings": ["GaSb's bare levels, and so the dipole, are those of its partly filled plane, and may be far from a real surface's. So may the line-up, where the crystals hardly bond.", "Alone, the slab of GaSb has rearranged, moving an atom of Ga by 1.3 Å. Its bare levels are that slab's, and the work is measured against it."]}, "run_times": ["structure search with the learned potential PET-MAD and D3 (104 atoms): 125 s on 16 vCPUs (Intel Xeon).", "r²SCAN+rVV10 potentials and edges of a bulk crystal in our DFT code, 2 runs (2 to 4 atoms): 4 to 7 s each on 16 vCPUs (AMD EPYC).", "HSE06 band edges of a bulk crystal in our DFT code, 2 runs (2 to 4 atoms): 8 to 9 s each on 16 vCPUs (AMD EPYC).", "r²SCAN+rVV10 relaxation of a slab in our DFT code, 6 runs (32 to 104 atoms): 54 to 3,974 s each on 16 vCPUs (AMD EPYC, Intel Xeon).", "r²SCAN+rVV10 single point of a slab in our DFT code, 5 runs (32 to 104 atoms): 25 to 426 s each on 16 vCPUs (AMD EPYC, Intel Xeon)."]}